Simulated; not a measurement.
{"formula": "Sr5RhCl5", "space_group": "C2/m", "property": "Bader charges", "method": {"name": "r²SCAN+rVV10, with Bader's analysis of the density", "program": "our DFT code", "known_error": "In our tests on over 100 crystals, our DFT code's and VASP's mean charges of an element differed by 0.01 e in the median, and by about 0.3 e at most, in perchlorates, where our DFT code's match a calculation with all the electrons."}, "notes": ["Sites are numbered by element in the order of the structure's list, and are given only where an element's atoms differ by 0.05 e or more.", "A Bader charge is not an oxidation state: in a salt it's usually smaller, and in an alloy it also counts how the atoms share the space.", "Our own script averages the atoms' charges, and gives any maximum of the density on a bond between two like atoms of a non-metal or metalloid to those atoms.", "The remaining notes are on the crystal's structure and ground state.", "r²SCAN+rVV10 can choose the wrong magnetic order, or give one to a crystal that really has none."], "caution": "The crystal's structure or ground state is in some doubt; see the notes after the results.", "structure": {"cell": {"a": 14.199, "b": 5.921, "c": 8.708, "beta": 105.9}, "sites": [["Sr", "2a", 0, 0, 0], ["Sr", "4i", 0.3502, 0, 0.6856], ["Sr", "4i", 0.3609, 0, 0.1658], ["Rh", "2b", 0, 0.5, 0], ["Cl", "2d", 0, 0.5, 0.5], ["Cl", "4i", 0.1912, 0, 0.8586], ["Cl", "4i", 0.2107, 0, 0.3546]], "relaxed_in": "r²SCAN+rVV10", "starting_structure": "a guess, made by putting other elements into a known structure and scaling its cell"}, "values": {"mean_charges_e": {"Sr": 1.42, "Rh": -2.64, "Cl": -0.89}, "charges_of_unlike_sites_e": {"Sr1": 1.3, "Sr2": 1.47, "Sr3": 1.43}, "mean_basin_volumes_Å3": {"Sr": 21.2, "Rh": 52.1, "Cl": 36.3}}, "ground_state": {"method": "r²SCAN+rVV10", "program": "our DFT code", "energy_above_hull_meV_per_atom": 82, "magnetic_order": "antiferromagnetic"}, "notes_on_the_results": {"notes": ["The basins leave out 4% of the cell, where the density is under 0.001 electrons per bohr³.", "The remaining notes are on the crystal's structure and ground state.", "In r²SCAN+rVV10, a gap as narrow as this crystal's is often half the real one, or less."]}, "run_times": {"this_property": ["Our DFT code, r²SCAN+rVV10 single point with Bader charges, 2 runs (22 atoms, 60 k-points, spin-polarised): 3.2 to 4.3 min each on 16 vCPUs (Intel Xeon)."]}}